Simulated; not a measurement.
{"formula": "LaNi4Ge2", "space_group": "I4/mcm", "property": "orbital make-up of the electronic states", "method": {"name": "r²SCAN, with Löwdin's projections of the states", "program": "our DFT code", "known_error": "In our tests on 61 crystals, our DFT code and VASP agreed within 0.05 eV on a centre and 1 point on a share nine times in ten, but another choice of orbitals often changes a share by 10 to 60% of itself, and typically moves a centre by 0.1 eV, or by 0.3 for an early metal's d and 0.7 for a metal's p."}, "notes": ["Our DFT code projects the states on free atoms' orbitals, made orthogonal by Löwdin's method, and our own script averages over energy, so counts and shares are approximate.", "A shell's centre is the mean energy of the middle 80% of its filled states, over all its element's atoms, and its marks are the means around their 10% and 90% points. Its count includes its share of the bonds, so a formally empty shell has one too.", "Energies are from the Fermi level, and states are counted down to −12 eV, or −17 for La 5d, Ge 4s and Ge 4p. A shell may have gaps between its marks, so its centre is a mean and needn't be a level. Weight in a distant band can pull a mark far out, and the centre too.", "Densities of states are of both spins, and are converged to about 5%, except beside narrow peaks and in dips. Those at the Fermi level are averaged over about 0.1 eV, so beside a steep edge they take in its tail.", "The rest of the states lies in shells that aren't named, such as most elements' outer s, or in no orbital, as between the atoms. Most metals' empty p shells aren't projected on, so their neighbours' counts and shares take in part of that weight.", "The d shell of La is wide enough to take in part of the neighbours' states, so its weight in the filled states and at the Fermi level can be too high.", "The f shell of La is empty in the free atom, so its count is mixed in from other states, and its weight in the filled states and at the Fermi level depends much on the projection."], "structure": {"cell": {"a": 7.421, "c": 7.443}, "sites": [["La", "4a", 0, 0, 0.25], ["Ni", "16l", 0.1392, 0.6392, 0.1601], ["Ge", "8h", 0.3426, 0.8426, 0]], "relaxed_in": "r²SCAN", "starting_structure": "a guess, made by putting other elements into another crystal's structure, and relaxing or resizing it with learned potentials"}, "values": {"filled_shells": {"La 5d": {"electrons_per_atom": 2.4, "centre_eV": -2.93, "lower_mark_eV": -7.9, "upper_mark_eV": -0.4}, "La 4f": {"electrons_per_atom": 0.3, "centre_eV": -1.9, "lower_mark_eV": -4.5, "upper_mark_eV": -0.4}, "Ni 3d": {"electrons_per_atom": 8.9, "centre_eV": -1.93, "lower_mark_eV": -3.6, "upper_mark_eV": -0.6}, "Ge 4s": {"electrons_per_atom": 1.4, "centre_eV": -9.44, "lower_mark_eV": -10.7, "upper_mark_eV": -5.2}, "Ge 4p": {"electrons_per_atom": 3.1, "centre_eV": -3.83, "lower_mark_eV": -6.2, "upper_mark_eV": -1.0}}, "states_at_the_fermi_level_per_eV_per_atom": 0.55, "mean_states_per_eV_per_atom_in_ranges_from_the_fermi_level": {"−1.5 to 0 eV": 1.54, "−0.3 to 0 eV": 0.77, "0 to 0.3 eV": 0.49, "0 to 1.5 eV": 0.41}, "shares_at_the_fermi_level_percent": {"Ni 3d": 57, "Ge 4p": 18, "La 5d": 14, "Ge 4s": 2, "La 4f": 1, "the rest": 7}, "states_at_the_fermi_level_per_eV_per_atom_of_its_element": {"La 5d": 0.56, "La 4f": 0.056, "Ni 3d": 0.55, "Ge 4s": 0.033, "Ge 4p": 0.35}}, "ground_state": {"method": "r²SCAN", "program": "our DFT code", "energy_above_hull_meV_per_atom": 49, "magnetic_order": "none"}, "notes_on_the_results": {"notes": ["Within 1.5 eV of the Fermi level the density of states, per eV and atom and averaged over about 0.1 eV, is highest (2.20) at −1.20 eV. It stays above half of that from −1.88 to −0.48 eV, which reaches beyond those 1.5 eV. Within 1.5 eV of the Fermi level it is lowest (0.31) at +0.90 eV."]}, "run_times": {"this_property": ["Our DFT code, r²SCAN single point with density of states (14 atoms, 7×7×7 k-mesh, 13×13×13 k-mesh for the density of states): 32 s on 16 vCPUs (Intel Xeon)."]}}